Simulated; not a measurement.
{"series": "Adsorption of HCl on bixbyite Y₂O₃(111), beyond DFT", "what_changes": "how the surface is ended", "about": "These values are gathered from the members' own records, and the series may have further members that aren't given here. A pair of members is compared in the methods that have both. The methods disagree on it if two put it in opposite orders, each by more than any stated margin, and it's otherwise too close to tell if one is within that margin. Signs are counted likewise. A percentage is null where the mean size is within the margin. Agreement between methods doesn't show that they're right.", "quantities": [{"quantity": "adsorption energy, in eV", "methods_and_checks": ["Plane-wave PAW DFT, with one adsorbate in a periodic slab's cell. A learned potential proposed the poses, r²SCAN+rVV10 relaxed the best, and the other functionals took its lowest structure, which they relaxed again on metals and left as it was elsewhere, so another form may be lower in them. Each value is for the lowest structure found in which the adsorbate stays whole, counted from the clean slab and the free adsorbate, and is negative for binding. A member that reacted in every start, or in effect in its lowest structure, is missing. Reactions weren't searched for and no barrier was calculated, so a member with no remark on a lower product may be only metastable too. Members can also differ in their cell, as each one's coverage shows, and unlike surfaces in their slab's thickness and in how fully they're ended. The methods beyond DFT are single points on r²SCAN+rVV10's structures. The RPA takes the whole slab and PBEsol's orbitals, and rSE adds renormalised single excitations. A CCSD(T)-corrected value is RPA+rSE's on the slab, or failing that r²SCAN+rVV10's, plus CCSD(T)'s difference from it on a capped cluster."], "members": [{"member": "bare bixbyite Y₂O₃(111)", "note": "0.5 per nm²; Cl bonded to the surface's Y at 3.26 Å; the search also met a lower product of a reaction, at -3.52 eV in r²SCAN+rVV10; in r²SCAN+rVV10 its class is unchecked against measurements; in RPA+rSE its class is unchecked against measurements", "RPA+rSE": -0.44, "RPA": -0.32, "r²SCAN+rVV10": -0.44, "rev-vdW-DF2": -0.37, "RPBE-D3": -0.3, "HSE06-D3": -0.44, "ωB97M-V": -0.44}, {"member": "fluorinated bixbyite Y₂O₃(111), with 3.1 bridging F per nm²", "note": "0.5 per nm²; Cl partly bonded to the surface's Y at 3.35 Å; the search also met a lower product of a reaction, at -2.74 eV in r²SCAN+rVV10; in r²SCAN+rVV10 its class is unchecked against measurements; in RPA+rSE its class is unchecked against measurements", "RPA+rSE": -0.37, "RPA": -0.26, "r²SCAN+rVV10": -0.38, "rev-vdW-DF2": -0.31, "RPBE-D3": -0.22, "HSE06-D3": -0.39, "ωB97M-V": -0.37}, {"member": "hydroxylated bixbyite Y₂O₃(111), with 3.1 bridging OH per nm²", "note": "0.5 per nm²; Cl partly bonded to the surface's Y at 3.40 Å; the search also met a lower product of a reaction, at -2.88 eV in r²SCAN+rVV10; in r²SCAN+rVV10 its class is unchecked against measurements; in RPA+rSE its class is unchecked against measurements", "RPA+rSE": -0.31, "RPA": -0.18, "r²SCAN+rVV10": -0.32, "rev-vdW-DF2": -0.24, "RPBE-D3": -0.16, "HSE06-D3": -0.32, "ωB97M-V": -0.31}], "agreement": {"margin": 0.05, "all methods": {"on_each_member's_sign": {"agree": 3, "disagree": 0}, "on_each_pair's_order": {"agree": 2, "disagree": 0, "too_close_to_tell": 1}}, "RPA against RPA+rSE": {"on_each_member's_sign": {"agree": 3, "disagree": 0}, "on_each_pair's_order": {"agree": 3, "disagree": 0}, "mean_difference": 0.12, "mean_absolute_difference_as_percent_of_the_mean_size": 32.1, "mean_absolute_difference_in_changes_between_members_as_percent_of_their_mean_size": 15.4}, "r²SCAN+rVV10 against RPA+rSE": {"on_each_member's_sign": {"agree": 3, "disagree": 0}, "on_each_pair's_order": {"agree": 3, "disagree": 0}, "mean_difference": -0.00667, "mean_absolute_difference_as_percent_of_the_mean_size": 1.8, "mean_absolute_difference_in_changes_between_members_as_percent_of_their_mean_size": 7.7}, "rev-vdW-DF2 against RPA+rSE": {"on_each_member's_sign": {"agree": 3, "disagree": 0}, "on_each_pair's_order": {"agree": 3, "disagree": 0}, "mean_difference": 0.0667, "mean_absolute_difference_as_percent_of_the_mean_size": 17.9, "mean_absolute_difference_in_changes_between_members_as_percent_of_their_mean_size": 7.7}, "RPBE-D3 against RPA+rSE": {"on_each_member's_sign": {"agree": 3, "disagree": 0}, "on_each_pair's_order": {"agree": 3, "disagree": 0}, "mean_difference": 0.147, "mean_absolute_difference_as_percent_of_the_mean_size": 39.3, "mean_absolute_difference_in_changes_between_members_as_percent_of_their_mean_size": 7.7}, "HSE06-D3 against RPA+rSE": {"on_each_member's_sign": {"agree": 3, "disagree": 0}, "on_each_pair's_order": {"agree": 2, "disagree": 0, "too_close_to_tell": 1}, "mean_difference": -0.01, "mean_absolute_difference_as_percent_of_the_mean_size": 2.7, "mean_absolute_difference_in_changes_between_members_as_percent_of_their_mean_size": 15.4}, "ωB97M-V against RPA+rSE": {"on_each_member's_sign": {"agree": 3, "disagree": 0}, "on_each_pair's_order": {"agree": 3, "disagree": 0}, "mean_difference": 0.0, "mean_absolute_difference_as_percent_of_the_mean_size": 0.0, "mean_absolute_difference_in_changes_between_members_as_percent_of_their_mean_size": 0.0}}}]}